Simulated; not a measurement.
{"material": "amorphous Si₄₈La₃₂Mg₂₀ oxide", "family": "silicate, aluminate and oxynitride glasses", "design": {"Al": 0, "Mg": 20, "Sr": 0, "La": 32, "Y": 0, "Sc": 0, "Ta": 0, "Ti": 0, "nitrogen": 0}, "nominal_atomic_percent": {"Si": 18.18, "La": 12.12, "Mg": 7.58, "O": 62.12}, "method": "One small cell of this glass, which a learned potential quenched from the melt. r²SCAN in the DFT code relaxed the atoms without spin, in a cell whose volume the potential had set, and HSE06 was run on the result. A gap lies between a cell's highest filled and lowest empty levels at Γ, so tail and defect states count. The formation energy is from the elements' crystals and O₂ and N₂ molecules, with no correction. The quench is many orders of magnitude faster than any real melt's, and the glass has no hydrogen or pores, so a deposited film may be denser or lighter. This composition may crystallise or unmix when it is really melted.", "check_against_measurements": "None of these values has been checked against measurements.", "atoms_in_the_cell": {"La": 10, "Mg": 6, "O": 51, "Si": 15}, "shows_crystalline_order": false, "formation_energy_ev_per_atom": -3.222, "r2scan_gap_ev": 4.398, "hse06_gap_ev": 5.634, "relaxation": {"converged": true, "steps": 7, "energy_change_ev": -0.112, "largest_force_left_ev_per_angstrom": 0.05}, "structure_from_the_learned_potential": {"cubic_cell_side_angstrom": 10.476, "positions_angstrom": {"La": [[1.054, 4.374, 4.475], [9.986, 6.088, 0.851], [6.576, 0.191, 4.559], [7.419, 6.928, 3.75], [4.97, 4.212, 3.094], [4.638, 8.589, 7.328], [2.896, 6.764, 10.049], [2.513, 0.655, 3.279], [1.128, 7.731, 6.121], [10.395, 0.798, 5.827]], "Mg": [[0.289, 1.896, 9.579], [4.981, 1.196, 0.369], [3.704, 5.311, 6.977], [7.197, 9.318, 10.223], [8.57, 2.933, 7.787], [3.471, 2.591, 8.807]], "O": [[5.461, 8.574, 0.44], [2.319, 1.826, 5.423], [8.998, 8.575, 0.176], [0.424, 1.911, 3.49], [3.538, 2.648, 0.342], [0.569, 5.808, 9.212], [2.634, 4.34, 8.393], [9.17, 5.618, 4.894], [8.758, 2.144, 9.621], [0.798, 9.592, 4.302], [0.929, 2.492, 0.94], [8.853, 10.375, 4.021], [2.023, 1.338, 8.742], [6.932, 0.697, 0.531], [9.357, 9.158, 6.709], [7.167, 1.704, 7.044], [3.074, 9.281, 9.229], [0.079, 3.349, 8.209], [2.05, 4.964, 0.87], [7.193, 5.234, 9.4], [0.525, 10.187, 9.745], [1.462, 9.808, 7.194], [6.99, 9.188, 8.262], [3.583, 8.483, 5.107], [6.141, 8.968, 3.01], [10.195, 4.238, 2.424], [2.729, 3.199, 2.734], [8.092, 6.966, 7.587], [3.621, 8.18, 2.437], [5.131, 1.355, 8.944], [5.105, 5.267, 0.793], [6.957, 8.515, 5.726], [5.516, 6.09, 7.486], [4.368, 0.114, 1.89], [1.022, 7.885, 0.547], [6.989, 4.356, 4.371], [7.63, 5.742, 1.487], [6.814, 3.301, 0.683], [2.924, 7.03, 7.603], [7.692, 4.539, 6.96], [8.861, 2.021, 1.74], [1.004, 5.299, 6.609], [3.527, 4.194, 5.278], [9.221, 3.028, 5.608], [2.162, 6.545, 4.11], [9.452, 7.901, 3.07], [0.087, 10.008, 1.854], [5.126, 0.208, 6.465], [4.55, 2.636, 6.96], [4.88, 6.401, 3.878], [4.703, 1.984, 4.312]], "Si": [[7.042, 5.765, 7.857], [3.755, 2.587, 5.51], [10.263, 2.632, 2.203], [9.961, 9.418, 3.294], [4.952, 9.04, 1.882], [1.879, 10.212, 8.712], [1.02, 4.681, 8.127], [6.636, 4.957, 0.452], [7.846, 2.008, 0.46], [2.368, 3.42, 1.152], [3.562, 7.375, 3.909], [5.647, 1.415, 7.435], [10.476, 9.148, 0.438], [8.283, 4.345, 5.366], [7.915, 8.537, 7.084]]}}, "structure_relaxed_by_dft": {"cubic_cell_side_angstrom": 10.476, "positions_angstrom": {"La": [[1.067, 4.35, 4.482], [9.963, 6.085, 0.778], [6.483, 0.111, 4.452], [7.453, 6.903, 3.775], [4.98, 4.254, 3.138], [4.639, 8.605, 7.286], [2.943, 6.781, 10.076], [2.528, 0.657, 3.366], [1.092, 7.693, 6.15], [10.291, 0.775, 5.822]], "Mg": [[0.303, 1.895, 9.602], [4.956, 1.106, 0.36], [3.749, 5.307, 6.973], [7.196, 9.32, 10.208], [8.571, 2.958, 7.842], [3.479, 2.575, 8.813]], "O": [[5.422, 8.619, 0.352], [2.305, 1.897, 5.457], [8.991, 8.548, 0.164], [0.412, 1.944, 3.511], [3.541, 2.613, 0.348], [0.596, 5.825, 9.178], [2.659, 4.333, 8.391], [9.164, 5.605, 4.947], [8.766, 2.146, 9.659], [0.773, 9.608, 4.306], [0.925, 2.5, 0.951], [8.822, 10.361, 4.006], [2.018, 1.329, 8.729], [6.92, 0.706, 0.567], [9.303, 9.226, 6.73], [7.204, 1.712, 7.112], [3.042, 9.255, 9.221], [0.093, 3.347, 8.235], [2.076, 4.951, 0.842], [7.264, 5.29, 9.425], [0.491, 10.172, 9.722], [1.45, 9.789, 7.174], [6.947, 9.178, 8.26], [3.639, 8.627, 4.963], [6.158, 8.865, 2.927], [10.205, 4.26, 2.44], [2.737, 3.224, 2.739], [8.105, 6.988, 7.541], [3.648, 8.053, 2.334], [5.108, 1.303, 8.937], [5.095, 5.316, 0.74], [6.935, 8.516, 5.713], [5.529, 6.113, 7.535], [4.383, 0.065, 1.958], [1.015, 7.881, 0.553], [6.997, 4.31, 4.401], [7.618, 5.747, 1.513], [6.803, 3.33, 0.673], [2.934, 7.042, 7.523], [7.677, 4.535, 6.987], [8.846, 2.047, 1.771], [1.006, 5.269, 6.605], [3.566, 4.212, 5.275], [9.225, 3.019, 5.653], [2.192, 6.572, 4.162], [9.485, 7.891, 3.077], [0.059, 10.004, 1.838], [5.173, 0.233, 6.431], [4.574, 2.646, 6.973], [4.891, 6.411, 3.939], [4.671, 1.972, 4.323]], "Si": [[7.068, 5.788, 7.868], [3.766, 2.61, 5.537], [10.26, 2.664, 2.21], [9.949, 9.417, 3.284], [4.946, 8.982, 1.834], [1.859, 10.198, 8.691], [1.048, 4.669, 8.123], [6.635, 4.995, 0.452], [7.83, 2.031, 0.488], [2.385, 3.409, 1.157], [3.58, 7.4, 3.886], [5.674, 1.408, 7.439], [10.463, 9.136, 0.426], [8.282, 4.326, 5.402], [7.879, 8.563, 7.084]]}}, "run_times": ["a learned potential's quench at 7 K/ps in LAMMPS, 4 melts to a run, 4 runs (396 to 399 atoms): 3,672 to 4,073 s each on 4 vCPUs (AMD EPYC).", "a learned potential's quench of 6 small cells in LAMMPS (82 atoms): 257 s on 4 vCPUs (AMD EPYC).", "r²SCAN relaxation, 6 runs (79 to 82 atoms): 33 to 76 s each on 16 vCPUs (AMD EPYC, Intel Xeon).", "r²SCAN single point, 6 runs (79 to 82 atoms): 9 to 20 s each on 16 vCPUs (AMD EPYC, Intel Xeon).", "HSE06 single point, 6 runs (79 to 82 atoms): 14 to 29 s each on 16 vCPUs (AMD EPYC, Intel Xeon)."]}